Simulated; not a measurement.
{"reaction": "GeH2(OH)2 + H2O → GeH(OH)3 + H2", "what": "Protolysis in the gas: the OH of H2O takes the place of H on Ge, and that leaves with its H.", "about": "One reaction of two uncharged molecules in the gas. The first is a precursor for atomic layer or chemical vapour deposition, a fragment of one or the product of its earlier exchanges, and the other a co-reactant, etchant, by-product or radical that it may meet. Such reactions run where doses overlap, and are only analogues of those on a surface. The reaction was listed by rule, so the same pair may react faster in another way, and its molecules may never have been made. Each is taken as a monomer, though some, such as BH3 and many of Al's, dimerise. Formulas show which atoms are joined, and no multiple bonds.", "method": {"program": "PySCF 2.15.1, in Gaussian basis sets with density fitting. Elements beyond Kr have scalar-relativistic core potentials, and lighter ones no relativity.", "search": "The learned potential OrbMol-v2 searched each molecule's shapes, conformers and spins. It sought the path from random guesses with the bonds half made, and by drawing the free molecules together, and followed each saddle down on both sides. Isomers of one complex are taken to interconvert freely.", "structures": "The lowest few forms of each molecule and the lowest path's saddles were relaxed in ωB97X-D3(BJ), in def2-TZVP with def2-SVP on C and H. So were that path's intermediates, and the reactants' complex and the deepest one where the potential binds them by over 34 kJ/mol, in one whole spin. That functional also gave the harmonic vibrations (by finite differences), the dipoles, the Mayer bond orders and the Hirshfeld charges, whose free atoms are spherical, spin-restricted Hartree–Fock ones.", "energies": "Single points on those structures in def2-TZVPD, with no counterpoise correction. ωB97M-V is the main method, and each molecule has the spin that is lowest in it. Open shells are unrestricted, and so is a singlet saddle, pair's complex or molecule with a partly filled d shell, where ωB97X-D3(BJ) finds that lower. Those states were tested for stability only in that functional, from which the others start. The d⁰ molecules of Cr, Ru and Os were tested too, unless a doubt says otherwise, but are taken as open shells only where all four functionals prefer that by 8 kJ/mol or more, since exact exchange favours it. Other singlet molecules are restricted and untested. r²SCAN has no exact exchange, and usually puts barriers too low. Spin–orbit coupling is left out, but for the levels of free O, OH and halogen atoms, which are from separate first-order PBE0 runs in our DFT code.", "CCSD(T)": "On restricted Hartree–Fock orbitals with a frozen core, in def2-TZVPP, plus MP2's change on going to def2-QZVPP. It isn't extrapolated to a complete basis. Transition metals' outer s and p shells, and the d shells of Ga to Br and In to I, are correlated in these valence bases with no counterpoise correction, which overbinds their saddles and complexes (by up to 26 kJ/mol, or 39%, in a few tests in MP2).", "thermal_terms": "Ideal gases at 1 bar, of rigid rotors with unscaled harmonic vibrations, each in one conformer. The entropy of modes under about 100 cm⁻¹ is damped by Grimme's formula. All the methods share these terms.", "rates": "Transition-state theory from the free reactants over each saddle, with Eckart's tunnelling. That is in series with their meeting, as hard spheres 5 Å across, and with the products' parting, by detailed balance with such a meeting (or for a single product, with its falling apart at kT/h). They're forward rates, in the limit of high pressure, with any complex in a steady state. An error of 10 kJ/mol changes one eightfold at 300 °C. The shared entropies' error can be tenfold too, and isn't in the spread."}, "known_errors": ["Against measurements on small molecules, ωB97M-V missed three of our five marks. Its reaction enthalpies are off by 7 kJ/mol on average (8%) in 27 cases with no transition metal, which passed, and by 20 (24%) in 14 with one, which missed. Its 16 rates of abstraction are off threefold on average, which passed. Its 12 other rates are off twentyfold, and their changes between like cases by 106%, which missed. The worst are its only two of transition metals: Ti(NMe2)4 with NH3 is ten million times too slow, for no known reason, and Fe(CO)4 with H2, which changes spin, 20,000 times too fast. Its 20 activation energies are off by 7 kJ/mol (42%), which missed. In that order CCSD(T), which lacks that Ti case, is off by 6%, 16%, elevenfold, eightfold and 21%. Four more cases have no calculated rate. Nearly all the rates are of silanes and germanes, and none is of Mo, W, Ru, Rh or Ir, nor of an exchange between centres, a silylation, an addition to an oxo or a transfer of O.", "In 47 random cases with a rate, most of them small, a separate search from other random starts gave one over ten times higher in 1 (2%), by 300,000 times, and over ten times lower in 2.", "DFT refines only the potential's lowest saddle for a stage, unless that fails. "], "molecules": {"GeH2(OH)2": {"spin": "singlet", "reacting_bonds": ["Ge–H 1.53 Å, order 0.94"], "charges_e": ["Ge +0.48"], "dipole_D": 0.04, "symmetry_number": 2}, "H2O": {"spin": "singlet", "reacting_bonds": ["H–O 0.96 Å, order 1.00"], "dipole_D": 2.05, "symmetry_number": 2}, "GeH(OH)3": {"spin": "singlet", "reacting_bonds": ["Ge–O 1.76 Å, order 1.10"], "charges_e": ["Ge +0.57"], "dipole_D": 1.49, "symmetry_number": 1}, "H2": {"spin": "singlet", "reacting_bonds": ["H–H 0.76 Å, order 1.00"], "dipole_D": 0.0, "symmetry_number": 2}}, "reaction_enthalpy_at_298_K_kJ_mol": {"ωB97M-V": -39.8, "PW6B95-D3(BJ)": -39.3, "PBE0-D3(BJ)": -34.3, "r²SCAN-D4": -45.6, "CCSD(T)": -41.4, "range": "11.3 kJ/mol, 28% of their mean size", "signs": "agree"}, "of_which_zero_point_kJ_mol": -14.9, "reaction_entropy_at_298_K_J_mol_K": -16.8, "ωB97M-V_reaction_free_energy_at_1_bar_kJ_mol": {"100 °C": -33.5, "200 °C": -32.2, "300 °C": -31.1, "400 °C": -30.3}, "paths": [{"whole_spin": "singlet", "tries": 312, "path": "The lowest found. A lower one may exist.", "stages": [{"saddle_between": "the reactants' complex and the products' complex, by descents in DFT", "imaginary_mode_cm-1": "1361i", "enthalpy_over_the_free_reactants_at_298_K_kJ_mol": {"ωB97M-V": 147.0, "PW6B95-D3(BJ)": 147.8, "PBE0-D3(BJ)": 139.1, "r²SCAN-D4": 128.3, "CCSD(T)": 156.7, "range": "28.4 kJ/mol, 20% of their mean size", "signs": "agree"}, "of_which_zero_point_kJ_mol": -2.7, "entropy_at_298_K_J_mol_K": -150.8, "parting": ["Ge–H 1.93 Å, order 0.46", "H–O 1.17 Å, order 0.48"], "forming": ["Ge–O 1.96 Å, order 0.61", "H–H 1.10 Å, order 0.43"], "other_bonds_between_the_two": ["Ge–H 1.99 Å, order 0.14"], "charge_on_the_first_reactants_atoms_e": -0.05, "structure_Å": "O 0.00 0.00 0.00; H 0.50 -0.74 -0.36; Ge 0.83 0.63 1.45; H 1.44 2.00 1.17; H 0.91 0.78 3.37; O 1.93 -0.76 1.64; H 2.38 -0.74 2.49; O -0.91 1.00 2.27; H -0.17 0.85 3.16; H -1.58 0.31 2.11"}], "lowest_complexes_found": [{"what": "the reactants' complex", "enthalpy_over_the_free_reactants_at_298_K_kJ_mol": {"ωB97M-V": -28.8, "PW6B95-D3(BJ)": -26.5, "PBE0-D3(BJ)": -28.8, "r²SCAN-D4": -30.7, "range": "4.2 kJ/mol, 15% of their mean size", "signs": "agree"}, "entropy_at_298_K_J_mol_K": -124.0, "parting": ["Ge–H 1.53 Å, order 0.94", "H–O 0.97 Å, order 0.97"], "forming": ["Ge–O 3.20 Å, order 0.05", "H–H 3.12 Å, order 0.00"], "charge_on_the_first_reactants_atoms_e": -0.01}]}], "rates": {"°C": [100, 200, 300, 400], "log10_rate_constant_cm3_per_molecule_and_s": {"ωB97M-V": [-34.2, -30.0, -27.2, -25.1], "PW6B95-D3(BJ)": [-34.3, -30.1, -27.2, -25.2], "PBE0-D3(BJ)": [-33.1, -29.1, -26.4, -24.5], "r²SCAN-D4": [-31.6, -27.9, -25.4, -23.6], "CCSD(T)": [-35.6, -31.1, -28.0, -25.8], "range": [4.0, 3.2, 2.6, 2.2]}, "ωB97M-V_log10_chance_per_collision": [-25.0, -20.8, -18.0, -16.0], "ωB97M-V_limited_at_300_°C_by": "a saddle", "ωB97M-V_tunnelling_factor_at_the_highest_saddle": [4.5, 2.3, 1.7, 1.5]}, "run_times": ["search over shapes, conformers and spins, with the learned potential OrbMol-v2, 4 runs (2 to 8 atoms): 12 to 30 s each on 4 vCPUs (AMD EPYC, Intel Xeon).", "ωB97X-D3(BJ) relaxations and vibrations, and single points in four functionals, in PySCF, 3 runs (2 to 7 atoms): 8 to 211 s each on 4 vCPUs (AMD EPYC, Intel Xeon).", "ωB97X-D3(BJ) relaxations and vibrations, and single points in four functionals, in PySCF (8 atoms): 415 s on 8 vCPUs (AMD EPYC).", "search for a reaction's path, with the learned potential OrbMol-v2, 2 runs (10 atoms): 204 to 406 s each on 16 vCPUs (AMD EPYC).", "ωB97X-D3(BJ) saddle search and vibrations, and single points in four functionals, in PySCF (10 atoms): 562 s on 8 vCPUs (AMD EPYC).", "ωB97X-D3(BJ) relaxation of a complex, its vibrations, and single points in four functionals, in PySCF (10 atoms): 294 s on 8 vCPUs (Intel Xeon).", "CCSD(T) in a triple-zeta basis, and MP2 in that and a quadruple-zeta one, in PySCF, 3 runs (7 to 10 atoms): 59 to 352 s each on 8 vCPUs (AMD EPYC).", "CCSD(T) in a triple-zeta basis, and MP2 in that and a quadruple-zeta one, in PySCF, 2 runs (2 to 3 atoms): 4 to 5 s each on 4 vCPUs (AMD EPYC)."]}